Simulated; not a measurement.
{"material": "amorphous Al₄₇Y₄₁Si₁₂ oxide", "family": "silicate, aluminate and oxynitride glasses", "design": {"Al": 47, "Mg": 0, "Sr": 0, "La": 0, "Y": 41, "Sc": 0, "Ta": 0, "Ti": 0, "nitrogen": 0}, "nominal_atomic_percent": {"Al": 18.36, "Y": 16.02, "Si": 4.69, "O": 60.94}, "method": "One small cell of this glass, which a learned potential quenched from the melt. r²SCAN in the DFT code relaxed the atoms without spin, in a cell whose volume the potential had set, and HSE06 was run on the result. A gap lies between a cell's highest filled and lowest empty levels at Γ, so tail and defect states count. The formation energy is from the elements' crystals and O₂ and N₂ molecules, with no correction. The quench is many orders of magnitude faster than any real melt's, and the glass has no hydrogen or pores, so a deposited film may be denser or lighter. This composition may crystallise or unmix when it is really melted.", "check_against_measurements": "None of these values has been checked against measurements.", "atoms_in_the_cell": {"Al": 15, "O": 50, "Si": 4, "Y": 13}, "shows_crystalline_order": false, "formation_energy_ev_per_atom": -3.379, "r2scan_gap_ev": 4.464, "hse06_gap_ev": 5.488, "relaxation": {"converged": true, "steps": 6, "energy_change_ev": -0.069, "largest_force_left_ev_per_angstrom": 0.037}, "structure_from_the_learned_potential": {"cubic_cell_side_angstrom": 10.181, "positions_angstrom": {"Al": [[1.455, 2.276, 2.536], [3.134, 1.632, 5.171], [0.106, 4.257, 8.819], [7.678, 9.95, 4.909], [2.032, 7.361, 7.438], [3.923, 5.327, 9.227], [6.375, 2.375, 5.3], [3.552, 9.708, 8.383], [6.45, 0.853, 2.15], [0.304, 9.62, 8.951], [4.437, 3.377, 7.061], [5.101, 9.56, 4.399], [9.674, 6.948, 9.314], [1.275, 2.009, 7.663], [3.647, 4.584, 2.28]], "O": [[9.971, 4.996, 4.676], [3.384, 8.361, 2.112], [9.317, 0.582, 4.232], [2.949, 2.978, 1.826], [1.759, 2.411, 4.303], [8.879, 9.206, 6.199], [9.098, 0.51, 8.939], [7.765, 5.299, 2.403], [6.379, 0.903, 3.992], [4.805, 7.649, 4.486], [1.887, 0.368, 8.63], [2.618, 5.358, 3.492], [7.288, 6.265, 6.4], [10.114, 3.183, 2.39], [0.807, 7.31, 2.498], [3.588, 5.522, 0.788], [7.322, 3.486, 4.264], [3.986, 5.078, 6.632], [6.277, 8.53, 8.405], [2.824, 2.397, 6.817], [0.601, 0.949, 6.368], [8.035, 0.302, 1.554], [0.468, 8.093, 7.96], [6.885, 2.67, 1.79], [3.503, 0.024, 4.657], [3.389, 8.454, 7.179], [0.114, 8.454, 0.144], [4.724, 0.814, 8.351], [8.004, 8.364, 3.796], [9.546, 5.734, 7.923], [3.635, 8.962, 9.993], [0.34, 5.64, 0.088], [7.739, 1.424, 6.017], [0.899, 0.837, 1.666], [1.581, 6.652, 5.93], [4.616, 2.6, 5.229], [5.764, 7.867, 0.786], [1.201, 2.847, 9.31], [5.565, 6.098, 8.923], [5.353, 4.696, 2.799], [6.241, 3.201, 7.035], [2.577, 6.353, 8.738], [0.812, 8.921, 4.663], [5.618, 9.265, 2.664], [0.391, 3.496, 7.003], [7.92, 6.884, 9.702], [8.696, 3.575, 9.333], [4.922, 0.607, 1.062], [4.168, 3.624, 8.899], [6.179, 9.401, 5.852]], "Si": [[6.408, 7.413, 9.54], [6.833, 3.979, 2.765], [10.134, 9.983, 5.473], [4.578, 9.122, 1.247]], "Y": [[9.484, 2.79, 5.044], [3.371, 1.937, 10.039], [5.353, 7.242, 6.586], [7.39, 4.795, 8.06], [9.36, 6.868, 5.919], [9.163, 1.947, 0.584], [2.112, 7.252, 0.654], [2.516, 7.689, 4.046], [6.393, 7.124, 2.967], [6.942, 0.394, 7.823], [2.057, 4.57, 5.515], [9.995, 5.351, 2.458], [9.763, 9.286, 2.41]]}}, "structure_relaxed_by_dft": {"cubic_cell_side_angstrom": 10.181, "positions_angstrom": {"Al": [[1.453, 2.263, 2.547], [3.125, 1.625, 5.198], [0.099, 4.263, 8.817], [7.672, 9.956, 4.894], [2.05, 7.35, 7.441], [3.931, 5.328, 9.233], [6.375, 2.377, 5.299], [3.573, 9.709, 8.383], [6.453, 0.852, 2.15], [0.317, 9.621, 8.952], [4.455, 3.366, 7.068], [5.094, 9.573, 4.399], [9.686, 6.946, 9.325], [1.25, 2.011, 7.659], [3.637, 4.575, 2.279]], "O": [[9.958, 5.022, 4.667], [3.391, 8.369, 2.12], [9.313, 0.569, 4.217], [2.931, 2.977, 1.816], [1.768, 2.42, 4.309], [8.858, 9.199, 6.186], [9.125, 0.529, 8.937], [7.753, 5.295, 2.395], [6.355, 0.905, 3.988], [4.797, 7.653, 4.493], [1.899, 0.376, 8.644], [2.615, 5.354, 3.489], [7.296, 6.251, 6.404], [10.105, 3.172, 2.441], [0.813, 7.312, 2.501], [3.598, 5.523, 0.792], [7.323, 3.49, 4.267], [4.014, 5.074, 6.649], [6.275, 8.539, 8.394], [2.811, 2.42, 6.833], [0.607, 0.923, 6.363], [8.028, 0.295, 1.544], [0.488, 8.087, 7.964], [6.89, 2.671, 1.796], [3.493, 0.021, 4.659], [3.403, 8.442, 7.196], [0.115, 8.457, 0.147], [4.73, 0.83, 8.33], [7.988, 8.364, 3.774], [9.536, 5.736, 7.931], [3.635, 8.963, 9.992], [0.336, 5.634, 0.096], [7.738, 1.411, 5.999], [0.868, 0.845, 1.661], [1.614, 6.635, 5.93], [4.612, 2.598, 5.252], [5.77, 7.879, 0.777], [1.211, 2.864, 9.292], [5.565, 6.118, 8.913], [5.338, 4.678, 2.814], [6.258, 3.186, 7.048], [2.569, 6.332, 8.746], [0.781, 8.892, 4.666], [5.617, 9.264, 2.667], [0.355, 3.479, 6.982], [7.921, 6.889, 9.687], [8.698, 3.585, 9.349], [4.931, 0.613, 1.054], [4.21, 3.627, 8.912], [6.18, 9.395, 5.845]], "Si": [[6.412, 7.426, 9.532], [6.822, 3.982, 2.768], [10.115, 9.974, 5.467], [4.579, 9.134, 1.245]], "Y": [[9.496, 2.814, 4.999], [3.349, 1.96, 10.009], [5.365, 7.239, 6.586], [7.374, 4.794, 8.092], [9.364, 6.852, 5.924], [9.164, 1.955, 0.608], [2.129, 7.262, 0.655], [2.501, 7.692, 4.042], [6.365, 7.138, 2.957], [6.963, 0.395, 7.805], [2.095, 4.562, 5.519], [9.993, 5.343, 2.445], [9.758, 9.279, 2.401]]}}, "run_times": ["a learned potential's quench at 7 K/ps in LAMMPS, 4 melts to a run, 4 runs (402 atoms): 3,063 to 4,642 s each on 4 vCPUs (AMD EPYC).", "a learned potential's quench of 6 small cells in LAMMPS (82 atoms): 174 s on 4 vCPUs (AMD EPYC).", "r²SCAN relaxation, 6 runs (79 to 82 atoms): 22 to 71 s each on 16 vCPUs (AMD EPYC, Intel Xeon).", "r²SCAN single point, 6 runs (79 to 82 atoms): 6 to 9 s each on 16 vCPUs (AMD EPYC, Intel Xeon).", "HSE06 single point, 6 runs (79 to 82 atoms): 18 to 41 s each on 16 vCPUs (AMD EPYC, Intel Xeon)."]}